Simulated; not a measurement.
{"reaction": "NbBr5 + CH3CH(CH3)OH → Nb(CH3CH(CH3)O)Br4 + HBr", "what": "Protolysis in the gas: the CH3CH(CH3)O of CH3CH(CH3)OH takes the place of Br on Nb, and that leaves with its H.", "abbreviations": {"CH3CH(CH3)O": "isopropoxide"}, "about": "One reaction of two uncharged molecules in the gas. The first is a precursor for atomic layer or chemical vapour deposition, a fragment of one or the product of its earlier exchanges, and the other a co-reactant, etchant, by-product or radical that it may meet. Such reactions run where doses overlap, and are only analogues of those on a surface. The reaction was listed by rule, so the same pair may react faster in another way, and its molecules may never have been made. Each is taken as a monomer, though some, such as BH3 and many of Al's, dimerise. Formulas show which atoms are joined, and no multiple bonds.", "method": {"program": "PySCF 2.15.1, in Gaussian basis sets with density fitting. Elements beyond Kr have scalar-relativistic core potentials, and lighter ones no relativity.", "search": "The learned potential OrbMol-v2 searched each molecule's shapes, conformers and spins. It sought the path from random guesses with the bonds half made, and by drawing the free molecules together, and followed each saddle down on both sides. Isomers of one complex are taken to interconvert freely.", "structures": "The lowest few forms of each molecule and the lowest path's saddles were relaxed in ωB97X-D3(BJ), in def2-TZVP with def2-SVP on C and H. So were that path's intermediates, and the reactants' complex and the deepest one where the potential binds them by over 34 kJ/mol, in one whole spin. That functional also gave the harmonic vibrations (by finite differences), the dipoles, the Mayer bond orders and the Hirshfeld charges, whose free atoms are spherical, spin-restricted Hartree–Fock ones.", "energies": "Single points on those structures in def2-TZVPD, with no counterpoise correction. ωB97M-V is the main method, and each molecule has the spin that is lowest in it. Open shells are unrestricted, and so is a singlet saddle, pair's complex or molecule with a partly filled d shell, where ωB97X-D3(BJ) finds that lower. Those states were tested for stability only in that functional, from which the others start. The d⁰ molecules of Cr, Ru and Os were tested too, unless a doubt says otherwise, but are taken as open shells only where all four functionals prefer that by 8 kJ/mol or more, since exact exchange favours it. Other singlet molecules are restricted and untested. r²SCAN has no exact exchange, and usually puts barriers too low. Spin–orbit coupling is left out, but for the levels of free O, OH and halogen atoms, which are from separate first-order PBE0 runs in our DFT code.", "thermal_terms": "Ideal gases at 1 bar, of rigid rotors with unscaled harmonic vibrations, each in one conformer. The entropy of modes under about 100 cm⁻¹ is damped by Grimme's formula. All the methods share these terms.", "rates": "Transition-state theory from the free reactants over each saddle, with Eckart's tunnelling. That is in series with their meeting, as hard spheres 5 Å across, and with the products' parting, by detailed balance with such a meeting (or for a single product, with its falling apart at kT/h). They're forward rates, in the limit of high pressure, with any complex in a steady state. An error of 10 kJ/mol changes one eightfold at 300 °C. The shared entropies' error can be tenfold too, and isn't in the spread."}, "known_errors": ["Against measurements on small molecules, ωB97M-V missed three of our five marks. Its reaction enthalpies are off by 7 kJ/mol on average (8%) in 27 cases with no transition metal, which passed, and by 20 (24%) in 14 with one, which missed. Its 16 rates of abstraction are off threefold on average, which passed. Its 12 other rates are off twentyfold, and their changes between like cases by 106%, which missed. The worst are its only two of transition metals: Ti(NMe2)4 with NH3 is ten million times too slow, for no known reason, and Fe(CO)4 with H2, which changes spin, 20,000 times too fast. Its 20 activation energies are off by 7 kJ/mol (42%), which missed. In that order CCSD(T), which lacks that Ti case, is off by 6%, 16%, elevenfold, eightfold and 21%. Four more cases have no calculated rate. Nearly all the rates are of silanes and germanes, and none is of Mo, W, Ru, Rh or Ir, nor of an exchange between centres, a silylation, an addition to an oxo or a transfer of O.", "In 47 random cases with a rate, most of them small, a separate search from other random starts gave one over ten times higher in 1 (2%), by 300,000 times, and over ten times lower in 2.", "DFT refines only the potential's lowest saddle for a stage, unless that fails. "], "molecules": {"NbBr5": {"spin": "singlet", "reacting_bonds": ["Nb–Br 2.45 Å, order 1.16"], "charges_e": ["Nb +0.61"], "dipole_D": 0.01, "symmetry_number": 6}, "CH3CH(CH3)OH": {"spin": "singlet", "reacting_bonds": ["H–O 0.96 Å, order 0.98"], "dipole_D": 1.7, "symmetry_number": 1}, "Nb(CH3CH(CH3)O)Br4": {"spin": "singlet", "reacting_bonds": ["Nb–O 1.82 Å, order 1.18"], "charges_e": ["Nb +0.68"], "dipole_D": 5.02, "symmetry_number": 1}, "HBr": {"spin": "singlet", "reacting_bonds": ["H–Br 1.42 Å, order 0.99"], "dipole_D": 0.95, "symmetry_number": 1}}, "reaction_enthalpy_at_298_K_kJ_mol": {"ωB97M-V": -55.0, "PW6B95-D3(BJ)": -40.3, "PBE0-D3(BJ)": -41.1, "r²SCAN-D4": -46.5, "range": "14.7 kJ/mol, 32% of their mean size", "signs": "agree"}, "of_which_zero_point_kJ_mol": -10.7, "reaction_entropy_at_298_K_J_mol_K": -20.1, "ωB97M-V_reaction_free_energy_at_1_bar_kJ_mol": {"100 °C": -46.8, "200 °C": -44.0, "300 °C": -41.0, "400 °C": -38.1}, "paths": [{"whole_spin": "singlet", "tries": 176, "path": "The lowest found. A lower one may exist.", "stages": [{"imaginary_mode_cm-1": "830i", "enthalpy_over_the_free_reactants_at_298_K_kJ_mol": {"ωB97M-V": -12.0, "PW6B95-D3(BJ)": -7.3, "PBE0-D3(BJ)": -11.5, "r²SCAN-D4": -19.0, "range": "11.7 kJ/mol, 94% of their mean size", "signs": "agree"}, "of_which_zero_point_kJ_mol": -11.0, "entropy_at_298_K_J_mol_K": -182.8, "parting": ["Nb–Br 2.90 Å, order 0.55", "H–O 1.38 Å, order 0.23"], "forming": ["Nb–O 1.96 Å, order 0.76", "H–Br 1.57 Å, order 0.66"], "charge_on_the_first_reactants_atoms_e": -0.04, "structure_Å": "Nb 0.00 0.00 0.00; Br -0.06 2.14 1.20; Br -0.02 -1.88 -1.61; Br -2.38 -0.32 0.35; Br 0.97 -1.25 1.79; Br -0.80 1.62 -2.27; C 3.42 1.33 -2.35; H 3.84 1.95 -1.55; H 4.25 0.97 -2.98; H 2.76 1.95 -2.97; C 2.67 0.14 -1.76; H 2.22 -0.47 -2.57; C 3.53 -0.74 -0.87; H 2.96 -1.61 -0.51; H 3.88 -0.16 0.00; H 4.40 -1.10 -1.43; O 1.55 0.66 -1.00; H 0.69 1.36 -1.82"}], "lowest_complexes_found": [{"what": "the reactants' complex", "enthalpy_over_the_free_reactants_at_298_K_kJ_mol": {"ωB97M-V": -87.8, "PW6B95-D3(BJ)": -83.2, "PBE0-D3(BJ)": -79.7, "r²SCAN-D4": -79.4, "range": "8.4 kJ/mol, 10% of their mean size", "signs": "agree"}, "entropy_at_298_K_J_mol_K": -168.3, "parting": ["Nb–Br 2.49 Å, order 1.10", "H–O 0.97 Å, order 0.92"], "forming": ["Nb–O 2.27 Å, order 0.30", "H–Br 2.71 Å, order 0.00"], "charge_on_the_first_reactants_atoms_e": -0.19}]}], "rates": {"°C": [100, 200, 300, 400], "log10_rate_constant_cm3_per_molecule_and_s": {"ωB97M-V": [-14.4, -14.7, -14.8, -14.9], "PW6B95-D3(BJ)": [-15.1, -15.2, -15.3, -15.3], "PBE0-D3(BJ)": [-14.5, -14.7, -14.9, -15.0], "r²SCAN-D4": [-13.4, -13.9, -14.2, -14.4], "range": [1.7, 1.3, 1.1, 0.9]}, "ωB97M-V_log10_chance_per_collision": [-4.9, -5.2, -5.4, -5.5], "ωB97M-V_limited_at_300_°C_by": "a saddle", "ωB97M-V_tunnelling_factor_at_the_highest_saddle": [1.0, 1.0, 1.0, 1.0]}, "doubts": ["Some of these results are doubtful; see the notes after them."], "notes_on_the_results": {"doubts": ["Its highest saddle lies below the free reactants in electronic energy, where transition-state theory overstates the rate. No barrier was sought on the way into the complex before it."]}, "run_times": ["search over shapes, conformers and spins, with the learned potential OrbMol-v2, 4 runs (2 to 16 atoms): 14 to 81 s each on 4 vCPUs (AMD EPYC).", "ωB97X-D3(BJ) relaxations and vibrations, and single points in four functionals, in PySCF (6 atoms): 955 s on 8 vCPUs (AMD EPYC).", "ωB97X-D3(BJ) relaxations and vibrations, and single points in four functionals, in PySCF, 2 runs (2 to 12 atoms): 10 to 201 s each on 4 vCPUs (AMD EPYC).", "ωB97X-D3(BJ) relaxations and vibrations, and single points in four functionals, in PySCF (16 atoms): 3,024 s on 16 vCPUs (AMD EPYC).", "search for a reaction's path, with the learned potential OrbMol-v2, 2 runs (18 atoms): 364 to 518 s each on 16 vCPUs (AMD EPYC, Intel Xeon).", "ωB97X-D3(BJ) saddle search and vibrations, and single points in four functionals, in PySCF (18 atoms): 4,789 s on 16 vCPUs (AMD EPYC).", "ωB97X-D3(BJ) relaxation of a complex, its vibrations, and single points in four functionals, in PySCF (18 atoms): 8,297 s on 16 vCPUs (AMD EPYC)."]}